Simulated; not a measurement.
{"material": "Pnma LaFeO₃(100) on F-43m CdTe(110)", "family": "junctions of semiconductors and insulators", "design": {"substrate": "CdTe", "film": "LaFeO3", "fit": 1}, "method": "One abrupt interface between two stoichiometric slabs in vacuum, at 0 K, with the film strained to the substrate. Indices are on the axes of each space group's standard setting. Each crystal was relaxed beforehand in r²SCAN+rVV10 in VASP. The learned potential PET-MAD ranked its faces and endings, and with D3 chose the arrangement, and but for magnetic metals and some other magnets set the film's thinning and inner displacements and each slab's far face, which DFT holds as they are. r²SCAN+rVV10 in our DFT code (PAW, 480 eV, dipole correction) relaxed up to 6 Å on each side of the interface, and the same atoms of each slab alone, for up to three pairs of endings. The values are those of the pair with the highest work of separation less the cost of its two cuts, which is the potential's less what the bare slabs gain in DFT. Band edges are those of the unstrained bulk crystals in HSE06, plus any spin–orbit shift from r²SCAN in VASP, lined up by the atoms' potentials in each slab's middle, and followed to the interface along any field there.", "check_against_measurements": {"summary": "The valence offsets were compared with published measurements on 103 pairs, whatever face was measured, and the conduction offsets on 40, many of them derived from measured gaps. They were 0.91 and 0.93 eV off (root mean square). Half of the valence offsets were within 0.38 eV, but 19 missed by over 1 eV, and the worst by 3.9 eV. Sorted afterwards, those with a face that is said to be made neutral by a partly filled plane, or with a warning of a field, did no better than predicting no change, and those with a gap of over 6 eV were about 1.2 eV off. The work and the dipole are unchecked. About a fifth of the library was added after this comparison: most of its magnets, ordered alloys and semimetals, every crystal of over 24 atoms, and those with Pr, Nd or a noble gas.", "properties": {"valence offset": {"bar": "missed, with a mean error in a change of 0.92 eV, against a bar of 0.35 and 1.76 for predicting no change", "least_change_taken_as_resolved": "0.95 eV"}, "conduction offset": {"bar": "missed, with a mean error in a change of 0.70 eV, against a bar of 0.35 and 1.42 for predicting no change", "least_change_taken_as_resolved": "0.95 eV"}}}, "known_limit": "Our DFT code often warns that a k-mesh, which is shifted off Γ, lacks the crystal's symmetry. For 107 bulk crystals with that warning, the HSE06 gaps were within 0.1 eV of VASP's. Its effect on the slabs is untested.", "warnings": ["HSE06 can miss a magnet's gap by over 1 eV. It makes those of iron(III)'s and chromium(III)'s oxides too wide, and those of manganese(II)'s compounds too narrow.", "Nothing tests how far the two crystals would react in time, or whether this interface could be grown. Other faces, endings or oxygen contents can give very different values."], "caution": "Some of these results are doubtful; see the notes after them.", "substrate": {"formula": "CdTe", "space_group": "F-43m", "lattice_lengths_A": [6.527, 6.527, 6.527], "face": "(110)", "cells_in_the_ending": 1, "outer_planes_before_relaxing": "CdTe, CdTe at 2.3 Å", "on_the_relaxed_bare_face": "each element's outermost atom lies at a depth of 0.0 Å for Te and 0.8 Å for Cd", "hse06_gap_eV": 1.29, "r2scan_rvv10_gap_without_spin_orbit_coupling_eV": 1.17, "spin_orbit_coupling_included": true, "bare_ionisation_energy_eV": 5.45, "bare_electron_affinity_eV": 4.16}, "film": {"formula": "LaFeO3", "space_group": "Pnma", "lattice_lengths_A": [5.544, 7.82, 5.533], "face": "(100)", "cells_in_the_ending": 1, "outer_planes_before_relaxing": "O, O at 0.4 Å, LaFe₂O₂ at 1.5 Å, La at 1.7 Å (the cut goes through a plane of O₂, and leaves it partly filled, with O)", "on_the_relaxed_bare_face": "each element's outermost atom lies at a depth of 0.0 Å for O, 0.9 Å for Fe and 1.0 Å for La", "space_group_note": "The group is that without the spins. The cell was relaxed in a magnetic order of lower symmetry.", "note": "The lattice lengths are the unstrained crystal's, and the bare levels the strained film's.", "hse06_gap_eV": 3.66, "r2scan_rvv10_gap_without_spin_orbit_coupling_eV": 1.7, "spin_orbit_coupling_included": false, "bare_ionisation_energy_eV": 6.54, "bare_electron_affinity_eV": 2.88}, "fit": "2 cells of LaFeO₃(100) on 3 of CdTe(110), with [010] along [1-1-2], in 90.4 Å² and 200 atoms; the film is strained by +2.2% and +2.2% in the plane and −1.6% along its normal", "values": {"valence_offset_eV": -1.6, "conduction_offset_eV": 0.77, "work_of_separation_J_per_m2": 0.66, "shortest_distance_across_A": 2.21, "interface_dipole_eV": -0.51, "alignment": "straddling (type I), with the lower conduction edge in CdTe and the higher valence edge in CdTe"}, "standard_errors": {}, "definitions": {"valence_offset_eV": "The film's valence edge less the substrate's.", "conduction_offset_eV": "The film's conduction edge less the substrate's.", "work_of_separation_J_per_m2": "The energy to part the interface into two relaxed slabs, with the film still strained.", "shortest_distance_across_A": "The shortest distance between an atom of the substrate and one of the film.", "interface_dipole_eV": "How far joining raises the film's levels against the substrate's, from where a common vacuum level puts them."}, "search": ["the learned potential PET-MAD, with D3's dispersion, relaxed 64 placings of 2 pairs of endings, and has a work of separation of 0.67 J/m² for this one", "CdTe ends, before relaxing and in one cell of its face, in CdTe, CdTe at 2.3 Å", "LaFeO₃ ends, before relaxing and in one cell of its face, in O, O at 0.4 Å, LaFe₂O₂ at 1.5 Å, La at 1.7 Å (the cut goes through a plane of O₂, and leaves it partly filled, with O)", "the potential has no spin, and was given Ga in place of Fe"], "other_endings": ["in the same DFT with LaFeO₃ ending in O₂, LaFe₂O₂ at 1.2 Å, La at 1.4 Å, O₂ at 2.4 Å, which ranks 0.26 J/m² behind: valence offset −1.47 eV, conduction offset +0.90 eV, dipole −0.41 eV and work of separation 0.45 J/m², with a bare ionisation energy of 6.50 eV for LaFeO₃ and O–Cd nearest across (its joined cell's furthest atom, of Cd, moved 0.96 Å)"], "bonding": "shortest distance across 2.21 Å (O–Cd, the film's atom first); contacts within 1.17 times their covalent radii and 0.7 Å of both atoms' shortest: O–Cd 3.3 per nm² at 2.21–2.24 Å, Fe–Te 2.2 per nm² at 3.01–3.06 Å, La–Te 3.3 per nm² at 3.27–3.67 Å", "magnetism": ["bulk LaFeO₃ is antiferromagnetic, with 4.0 µB on Fe, which came lowest from 4 collinear starts in VASP's r²SCAN before it was relaxed, by 93 meV for each magnetic atom; longer and non-collinear orders weren't tried, and the real crystal's may differ", "in our DFT code's spheres, which differ from VASP's, its magnetic atoms nearest the interface have 3.6 to 3.7 µB on Fe, against 3.6 µB on Fe at the bare face; inside the slab they have 3.8 µB on Fe", "LaFeO₃'s cells are counted as magnetic ones, and its slab's moments needn't cancel", "LaFeO₃'s edges leave out spin–orbit coupling", "with spins started as in the bulk, the joined cell has 0.0 µB, and its parts 0.0"], "moments_of_the_structures_atoms_bohr_magnetons": [-0.0, 0.0, -0.0, -0.0, -0.0, 0.0, -0.0, -0.0, -0.0, -0.0, -0.0, -0.0, -0.0, -0.0, -0.0, -0.0, -0.0, -0.0, 0.0, -0.02, 0.0, 0.0, -0.0, 0.0, 0.0, 0.0, -0.0, 0.0, 0.0, 0.0, -0.0, 0.0, 0.0, 0.0, -0.0, 0.0, 0.0, -0.0, -0.0, 0.03, -0.0, -0.0, 0.0, -0.0, -0.0, 0.0, -0.0, -0.0, -0.0, -0.0, -0.0, -0.0, -0.0, -0.0, -0.0, -0.0, -0.0, 0.0, -0.0, -0.01, -0.2, 0.2, -0.0, 0.04, 3.51, -3.52, -0.14, 0.0, -0.06, 0.09, 0.14, 0.06, -0.0, -0.04, -3.69, 3.67, -0.02, -0.0, -0.03, -0.02, 0.0, -0.05, -0.0, 0.0, 3.79, -3.75, -0.0, -0.0, 0.01, 0.01, 0.01, 0.0, -0.0, -0.01, -3.8, 3.79, -0.01, -0.0, 0.01, 0.0, 0.0, 0.01, 0.0, 0.0, 3.79, -3.76, -0.0, -0.0, 0.01, 0.01, -0.0, -0.02, -0.0, -0.01, -3.76, 3.73, -0.0, 0.0, 0.03, 0.09, -0.09, -0.05, 0.0, -0.02, 3.62, -3.67, -0.02, -0.0, 0.15, -0.19, -0.2, 0.2, -0.0, 0.04, 3.51, -3.51, -0.14, 0.0, -0.06, 0.09, 0.14, 0.06, -0.0, -0.04, -3.69, 3.67, -0.02, -0.0, -0.03, -0.02, 0.0, -0.05, -0.0, 0.0, 3.79, -3.75, -0.0, -0.0, 0.0, 0.01, 0.01, 0.0, -0.0, -0.01, -3.8, 3.79, -0.01, -0.0, 0.01, 0.0, 0.0, 0.0, 0.0, 0.0, 3.79, -3.78, -0.0, -0.0, 0.01, 0.0, -0.02, -0.01, -0.0, -0.01, -3.77, 3.73, -0.01, -0.0, 0.03, 0.02, -0.06, -0.0, 0.01, 0.01, 3.61, -3.59, 0.04, 0.0, 0.24, -0.14], "structure": {"cell_A": [[4.615, 6.527, 0.0], [-9.23, 6.527, 0.0], [0.0, 0.0, 56.0]], "symbols": "Cd Te Cd Te Cd Te Cd Te Cd Te Cd Te Cd Te Cd Te Cd Te Cd Te Cd Te Cd Te Cd Te Cd Te Cd Te Cd Te Cd Te Cd Te Cd Te Cd Te Cd Te Cd Te Cd Te Cd Te Cd Te Cd Te Cd Te Cd Te Cd Te Cd Te O O La O Fe Fe O La O O O O La O Fe Fe O La O O O O La O Fe Fe O La O O O O La O Fe Fe O La O O O O La O Fe Fe O La O O O O La O Fe Fe O La O O O O La O Fe Fe O La O O O O La O Fe Fe O La O O O O La O Fe Fe O La O O O O La O Fe Fe O La O O O O La O Fe Fe O La O O O O La O Fe Fe O La O O O O La O Fe Fe O La O O O O La O Fe Fe O La O O", "substrate_atoms": 60, "positions_from_the_learned_potential_A": [[-2.31, 10.26, 8.23], [-4.62, 11.57, 7.42], [-4.62, 6.46, 9.84], [-2.31, 8.11, 9.97], [-2.31, 9.79, 12.23], [-4.62, 11.42, 12.23], [-4.62, 13.05, 14.54], [-2.31, 8.16, 14.54], [-2.31, 9.79, 16.85], [-4.62, 11.42, 16.85], [-4.62, 6.53, 19.16], [-2.31, 8.16, 19.16], [-2.31, 9.79, 21.47], [-4.62, 11.42, 21.47], [-4.62, 6.53, 23.77], [-2.31, 8.16, 23.77], [-2.27, 9.88, 26.01], [-4.7, 11.23, 25.92], [-4.49, 6.77, 28.13], [-2.36, 8.63, 28.56], [2.3, 3.73, 8.23], [-0.0, 5.04, 7.42], [-4.62, 12.99, 9.84], [-6.93, 8.11, 9.97], [2.31, 3.26, 12.23], [0.0, 4.9, 12.23], [0.0, 6.53, 14.54], [-6.92, 8.16, 14.54], [2.31, 3.26, 16.85], [0.0, 4.9, 16.85], [0.0, 0.0, 19.16], [-6.92, 8.16, 19.16], [-6.92, 9.79, 21.47], [0.0, 4.9, 21.47], [0.0, 0.0, 23.77], [-6.92, 8.16, 23.77], [2.17, 3.14, 26.22], [0.05, 5.05, 26.18], [-4.55, 12.62, 28.31], [-7.02, 8.0, 28.53], [-2.31, 3.73, 8.23], [-4.62, 5.04, 7.42], [-0.0, 6.46, 9.84], [2.3, 8.11, 9.97], [-2.31, 3.26, 12.23], [-4.62, 4.9, 12.23], [-4.62, 6.53, 14.54], [2.31, 8.16, 14.54], [-2.31, 3.26, 16.85], [-4.62, 4.9, 16.85], [0.0, 6.53, 19.16], [2.31, 8.16, 19.16], [-2.31, 3.26, 21.47], [-4.62, 4.9, 21.47], [0.0, 6.53, 23.77], [2.31, 8.16, 23.77], [-2.14, 3.37, 25.95], [-4.52, 4.91, 26.08], [0.03, 7.17, 28.07], [-1.97, 1.51, 27.99], [-2.84, 9.79, 48.58], [-6.69, 7.51, 48.53], [-4.68, 8.71, 47.6], [-4.82, 3.71, 47.56], [-3.39, 5.01, 47.53], [-1.48, 8.85, 47.68], [-6.36, 10.29, 47.65], [-6.88, 5.34, 47.46], [-2.28, 9.11, 46.0], [-4.44, 6.36, 46.78], [-4.21, 11.2, 46.11], [-7.19, 7.62, 45.91], [-2.29, 6.93, 45.0], [-6.42, 5.09, 44.87], [-5.76, 6.91, 44.75], [-3.34, 10.17, 44.8], [-4.87, 8.69, 44.89], [0.03, 0.23, 44.77], [-2.37, 9.01, 43.52], [-4.23, 6.29, 43.67], [-4.25, 11.13, 43.3], [-6.93, 7.37, 43.3], [-4.54, 8.49, 42.24], [-4.89, 3.83, 42.18], [-3.42, 5.26, 42.11], [-1.11, 8.52, 42.11], [-6.56, 9.95, 42.04], [-6.91, 5.28, 41.98], [-2.59, 9.18, 40.92], [-4.51, 6.41, 40.92], [-4.52, 11.31, 40.57], [-7.2, 7.54, 40.58], [-2.3, 6.92, 39.51], [-6.56, 5.06, 39.45], [-5.72, 6.89, 39.38], [-3.42, 10.15, 39.38], [-4.89, 8.73, 39.32], [0.08, 0.34, 39.26], [-2.31, 9.0, 38.2], [-4.25, 6.24, 38.19], [-4.25, 11.13, 37.85], [-6.93, 7.37, 37.85], [-4.54, 8.49, 36.79], [-4.89, 3.83, 36.73], [-3.42, 5.26, 36.66], [-1.11, 8.52, 36.66], [-6.56, 9.95, 36.59], [-6.91, 5.28, 36.53], [-2.59, 9.18, 35.47], [-4.51, 6.41, 35.47], [-4.51, 11.3, 35.21], [-7.16, 7.57, 35.11], [-2.26, 6.93, 34.04], [-6.57, 5.01, 33.98], [-5.73, 6.88, 33.96], [-3.45, 10.15, 33.97], [-4.91, 8.73, 33.85], [0.08, 0.39, 33.86], [-2.5, 9.13, 32.41], [-4.3, 6.15, 32.9], [-4.3, 11.23, 32.64], [-6.85, 7.34, 32.22], [-4.72, 8.48, 31.31], [-4.84, 3.69, 31.33], [-3.53, 5.32, 31.39], [-0.99, 8.32, 31.26], [-6.6, 9.99, 31.46], [-6.86, 5.1, 31.19], [-4.72, 6.22, 30.26], [-4.41, 11.21, 29.99], [1.78, 6.52, 48.58], [-2.07, 4.25, 48.53], [-0.07, 5.45, 47.6], [-0.21, 0.44, 47.56], [1.22, 1.75, 47.53], [3.13, 5.58, 47.68], [-1.75, 7.03, 47.65], [-2.26, 2.08, 47.46], [2.33, 5.85, 46.0], [0.18, 3.1, 46.78], [0.4, 7.94, 46.11], [-2.57, 4.36, 45.91], [2.32, 3.67, 45.0], [-1.8, 1.82, 44.87], [-1.15, 3.65, 44.75], [1.28, 6.91, 44.8], [-0.26, 5.43, 44.89], [-4.59, 3.5, 44.77], [2.25, 5.74, 43.52], [0.39, 3.02, 43.67], [0.37, 7.86, 43.3], [-2.32, 4.1, 43.3], [0.07, 5.23, 42.24], [-0.28, 0.57, 42.18], [1.2, 2.0, 42.11], [3.51, 5.26, 42.11], [-1.94, 6.69, 42.04], [-2.3, 2.02, 41.98], [2.03, 5.91, 40.92], [0.1, 3.15, 40.92], [0.1, 8.05, 40.57], [-2.58, 4.28, 40.58], [2.32, 3.65, 39.51], [-1.94, 1.79, 39.45], [-1.11, 3.63, 39.38], [1.2, 6.89, 39.38], [-0.28, 5.46, 39.32], [-4.54, 3.6, 39.26], [2.3, 5.74, 38.2], [0.37, 2.97, 38.19], [0.37, 7.86, 37.85], [-2.32, 4.1, 37.85], [0.07, 5.23, 36.79], [-0.28, 0.57, 36.73], [1.2, 2.0, 36.66], [3.51, 5.26, 36.66], [-1.94, 6.69, 36.59], [-2.3, 2.02, 36.53], [2.03, 5.91, 35.47], [0.1, 3.15, 35.47], [0.13, 8.03, 35.26], [-2.56, 4.3, 35.12], [2.33, 3.67, 34.06], [-1.98, 1.78, 34.01], [-1.1, 3.61, 33.98], [1.16, 6.89, 33.99], [-0.28, 5.44, 33.93], [-4.54, 3.59, 33.89], [2.19, 5.9, 32.53], [0.38, 2.83, 32.94], [0.12, 7.94, 32.77], [-2.31, 4.08, 32.33], [-0.03, 5.21, 31.4], [-0.29, 0.57, 31.39], [1.06, 2.14, 31.25], [3.65, 5.18, 31.36], [-2.03, 6.59, 31.44], [-2.25, 1.93, 31.2], [-0.23, 3.19, 30.38], [0.34, 7.34, 30.27]], "relaxed_positions_A": [[-2.31, 10.26, 8.23], [-4.62, 11.57, 7.42], [-4.62, 6.46, 9.84], [-2.31, 8.11, 9.97], [-2.31, 9.79, 12.23], [-4.62, 11.42, 12.23], [-4.62, 13.05, 14.54], [-2.31, 8.16, 14.54], [-2.31, 9.79, 16.85], [-4.62, 11.42, 16.85], [-4.62, 6.53, 19.16], [-2.31, 8.16, 19.16], [-2.31, 9.79, 21.47], [-4.62, 11.42, 21.47], [-4.62, 6.53, 23.77], [-2.31, 8.16, 23.77], [-2.27, 9.87, 26.01], [-4.7, 11.23, 25.91], [-4.51, 6.77, 28.13], [-2.36, 8.6, 28.53], [2.3, 3.73, 8.23], [-0.0, 5.04, 7.42], [-4.62, 12.99, 9.84], [-6.93, 8.11, 9.97], [2.31, 3.26, 12.23], [0.0, 4.9, 12.23], [0.0, 6.53, 14.54], [-6.92, 8.16, 14.54], [2.31, 3.26, 16.85], [0.0, 4.9, 16.85], [0.0, 0.0, 19.16], [-6.92, 8.16, 19.16], [-6.92, 9.79, 21.47], [0.0, 4.9, 21.47], [0.0, 0.0, 23.77], [-6.92, 8.16, 23.77], [2.16, 3.15, 26.19], [0.05, 5.04, 26.18], [-4.53, 12.63, 28.3], [-7.03, 8.03, 28.5], [-2.31, 3.73, 8.23], [-4.62, 5.04, 7.42], [-0.0, 6.46, 9.84], [2.3, 8.11, 9.97], [-2.31, 3.26, 12.23], [-4.62, 4.9, 12.23], [-4.62, 6.53, 14.54], [2.31, 8.16, 14.54], [-2.31, 3.26, 16.85], [-4.62, 4.9, 16.85], [0.0, 6.53, 19.16], [2.31, 8.16, 19.16], [-2.31, 3.26, 21.47], [-4.62, 4.9, 21.47], [0.0, 6.53, 23.77], [2.31, 8.16, 23.77], [-2.15, 3.37, 25.95], [-4.53, 4.9, 26.08], [0.03, 7.18, 28.07], [-1.97, 1.53, 28.0], [-2.84, 9.78, 48.61], [-6.69, 7.51, 48.56], [-4.69, 8.71, 47.63], [-4.83, 3.7, 47.6], [-3.4, 5.01, 47.57], [-1.49, 8.84, 47.71], [-6.37, 10.29, 47.69], [-6.88, 5.33, 47.5], [-2.29, 9.11, 46.03], [-4.44, 6.36, 46.82], [-4.22, 11.2, 46.14], [-7.19, 7.62, 45.94], [-2.3, 6.93, 45.03], [-6.42, 5.08, 44.9], [-5.77, 6.91, 44.79], [-3.34, 10.17, 44.83], [-4.88, 8.69, 44.92], [0.02, 0.23, 44.8], [-2.37, 9.0, 43.55], [-4.23, 6.28, 43.71], [-4.25, 11.12, 43.33], [-6.94, 7.36, 43.33], [-4.55, 8.49, 42.27], [-4.9, 3.83, 42.21], [-3.42, 5.26, 42.15], [-1.11, 8.52, 42.15], [-6.56, 9.95, 42.08], [-6.92, 5.28, 42.02], [-2.59, 9.17, 40.95], [-4.52, 6.41, 40.95], [-4.52, 11.3, 40.61], [-7.21, 7.54, 40.61], [-2.3, 6.91, 39.55], [-6.56, 5.05, 39.48], [-5.73, 6.89, 39.42], [-3.42, 10.15, 39.42], [-4.9, 8.72, 39.35], [0.07, 0.33, 39.29], [-2.32, 8.99, 38.23], [-4.25, 6.23, 38.22], [-4.25, 11.12, 37.88], [-6.94, 7.36, 37.88], [-4.55, 8.49, 36.82], [-4.9, 3.83, 36.76], [-3.42, 5.26, 36.69], [-1.11, 8.52, 36.69], [-6.56, 9.95, 36.62], [-6.92, 5.28, 36.56], [-2.59, 9.17, 35.5], [-4.52, 6.41, 35.5], [-4.5, 11.31, 35.21], [-7.18, 7.55, 35.12], [-2.26, 6.94, 34.05], [-6.55, 4.99, 34.0], [-5.74, 6.87, 33.96], [-3.45, 10.14, 33.97], [-4.93, 8.74, 33.87], [0.08, 0.4, 33.86], [-2.55, 9.13, 32.42], [-4.27, 6.12, 32.91], [-4.33, 11.26, 32.64], [-6.82, 7.29, 32.23], [-4.74, 8.46, 31.33], [-4.84, 3.69, 31.34], [-3.52, 5.32, 31.37], [-0.99, 8.33, 31.25], [-6.6, 9.99, 31.46], [-6.85, 5.1, 31.19], [-4.75, 6.24, 30.27], [-4.32, 11.22, 29.99], [1.77, 6.52, 48.61], [-2.08, 4.24, 48.56], [-0.07, 5.45, 47.63], [-0.21, 0.44, 47.6], [1.22, 1.74, 47.57], [3.13, 5.58, 47.71], [-1.75, 7.02, 47.69], [-2.27, 2.07, 47.5], [2.33, 5.84, 46.03], [0.17, 3.09, 46.82], [0.4, 7.93, 46.14], [-2.58, 4.36, 45.94], [2.32, 3.67, 45.03], [-1.81, 1.82, 44.9], [-1.15, 3.65, 44.79], [1.27, 6.9, 44.83], [-0.26, 5.43, 44.92], [-4.59, 3.49, 44.8], [2.24, 5.74, 43.55], [0.38, 3.02, 43.71], [0.36, 7.86, 43.33], [-2.32, 4.1, 43.33], [0.07, 5.23, 42.27], [-0.28, 0.56, 42.21], [1.19, 1.99, 42.15], [3.5, 5.26, 42.15], [-1.95, 6.68, 42.08], [-2.3, 2.02, 42.02], [2.02, 5.91, 40.95], [0.1, 3.14, 40.95], [0.09, 8.04, 40.61], [-2.59, 4.27, 40.61], [2.31, 3.65, 39.55], [-1.95, 1.79, 39.48], [-1.11, 3.62, 39.42], [1.19, 6.89, 39.42], [-0.28, 5.46, 39.35], [-4.54, 3.59, 39.29], [2.3, 5.73, 38.23], [0.36, 2.97, 38.22], [0.36, 7.86, 37.88], [-2.32, 4.1, 37.88], [0.07, 5.23, 36.82], [-0.28, 0.56, 36.76], [1.19, 1.99, 36.69], [3.5, 5.26, 36.69], [-1.95, 6.68, 36.62], [-2.3, 2.02, 36.56], [2.02, 5.91, 35.5], [0.1, 3.14, 35.5], [0.14, 8.05, 35.27], [-2.57, 4.28, 35.14], [2.34, 3.68, 34.06], [-1.96, 1.76, 34.03], [-1.11, 3.61, 33.99], [1.17, 6.89, 34.0], [-0.31, 5.46, 33.95], [-4.54, 3.6, 33.9], [2.16, 5.91, 32.53], [0.4, 2.84, 32.94], [0.1, 7.95, 32.77], [-2.29, 4.05, 32.34], [-0.03, 5.21, 31.42], [-0.28, 0.59, 31.39], [1.05, 2.14, 31.21], [3.66, 5.17, 31.32], [-2.04, 6.6, 31.45], [-2.26, 1.91, 31.24], [-0.24, 3.2, 30.38], [0.37, 7.28, 30.28]], "largest_force_eV_per_A": 0.039}, "notes_on_the_results": {"warnings": ["LaFeO₃'s bare levels, and so the dipole, are those of its partly filled plane, and may be far from a real surface's. So may the line-up, where the crystals hardly bond."]}, "run_times": ["structure search with the learned potential PET-MAD and D3 (200 atoms): 824 s on 16 vCPUs (AMD EPYC).", "r²SCAN+rVV10 potentials and edges of a bulk crystal in our DFT code, 2 runs (2 to 20 atoms): 4 to 11 s each on 16 vCPUs (AMD EPYC).", "HSE06 band edges of a bulk crystal in our DFT code, 2 runs (2 to 20 atoms): 9 to 29 s each on 16 vCPUs (AMD EPYC).", "r²SCAN+rVV10 relaxation of a slab in our DFT code, 5 runs (60 to 200 atoms): 73 to 3,688 s each on 16 vCPUs (AMD EPYC, Intel Xeon).", "r²SCAN+rVV10 single point of a slab in our DFT code, 2 runs (200 atoms): 523 to 681 s each on 60 vCPUs (AMD EPYC).", "r²SCAN+rVV10 single point of a slab in our DFT code, 3 runs (60 to 140 atoms): 56 to 243 s each on 16 vCPUs (AMD EPYC)."]}